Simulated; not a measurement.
{"formula": "Ni6Cu5Si", "space_group": "Cmmm", "property": "plasma frequency and Fermi velocity", "method": {"name": "r²SCAN", "program": "The DFT code and BoltzTraP2 26.3.1", "known_error": "In our tests on 28 metals, its plasma frequencies missed the measured ones by 13% in the median and were mostly too high, most of all in the magnets Fe and FeSn, at 1.7 and 2.6 times the measured."}, "notes": ["BoltzTraP2 interpolated the bands from 4632 irreducible k-points. The sums over the Fermi surface are at 300 K, without spin–orbit coupling. The plasma frequency is Drude's, unscreened. All electrons are taken to have one mean free path λ, which isn't calculated. Correlations that make electrons heavier are left out."], "values": {"plasma_frequency_eV": 4.0, "rms_fermi_velocity_1e5_m_per_s": 4.72, "resistivity_times_mean_free_path_1e-16_ohm_m2": 15.3, "lowest_plasma_frequency_eV": 3.74, "highest_plasma_frequency_eV": 4.34, "resistivity_times_mean_free_path_along_best_axis_1e-16_ohm_m2": 12.9, "resistivity_times_mean_free_path_along_worst_axis_1e-16_ohm_m2": 17.4}, "structure": {"cell": {"a": 3.94, "b": 11.831, "c": 5.573}, "sites": [["Ni", "4k", 0, 0, 0.2638], ["Ni", "8n", 0, 0.3403, 0.2561], ["Cu", "2b", 0.5, 0, 0], ["Cu", "4i", 0, 0.1692, 0], ["Cu", "4j", 0, 0.1731, 0.5], ["Si", "2c", 0.5, 0, 0.5]], "relaxed_in": "r²SCAN", "starting_structure": "a guess, made by putting other elements into a known structure and scaling its cell"}, "ground_state": {"method": "r²SCAN", "program": "dft", "energy_above_hull_meV_per_atom": 57, "magnetic_order": "none"}, "notes_on_the_results": {"notes": ["The plasma frequency is 4.34 eV along a, 3.90 along c and 3.74 along b, with a root mean square of 4.00. On their own k-mesh, these sums have 0.30 states per eV and atom at the Fermi level.", "The resistivity times λ is 12.9 × 10⁻¹⁶ Ω m² along a, 16.2 along c and 17.4 along b, with a harmonic mean of 15.3."]}, "run_times": {"this_property": ["r²SCAN single point with band energies, 17 runs (12 atoms, 320 k-points): from 16 s (bands at 662 k-points) to 75 s (bands at 578 k-points) on 16 vCPUs (Intel Xeon), summing to 8.8 min.", "BoltzTraP2, band interpolation and Boltzmann transport, 4 runs (12 atoms, 10 bands): from 7 s (102 irreducible k-points) to 20 s (1,734 irreducible k-points) on 4 vCPUs (AMD EPYC), summing to 42 s.", "BoltzTraP2, band interpolation and Boltzmann transport (12 atoms, 10 bands, 4,632 irreducible k-points): 71 s on 32 vCPUs (Intel Xeon).", "Together these used 3.0 vCPU-hours."]}}